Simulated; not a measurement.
{"title": "Diffusion of Fe through Ni₃Si, as an interstitial", "series": ["Fe in silicides, between the sites", "Guests in Ni₃Si, between the sites"], "method": "Plane-wave PAW DFT in our DFT code, in a neutral periodic cell of the ideal crystal, of fixed size, at 0 K, with no zero-point energy or spin–orbit coupling. The learned potential PET-MAD-S 1.6 proposed starting structures, and gives none of the values. r²SCAN relaxed them with quicker settings: a 2×2×2 k-mesh, a smearing of 0.2 eV, coarser grids, larger cores for a host's late metals, and plane waves that fade out around 390 eV. r²SCAN's energies are single points at those structures, on a 7×7×7 mesh (interpolated from a coarser one) with that cutoff at 510 eV and a search for lower electronic and magnetic states, and are extrapolated from a smearing of 0.1 eV to none. PBEsol, RPBE and optB86b-vdW gave single points on the coarse mesh, with spin only where r²SCAN has moments and with those structures stretched to each one's own lattice, and take r²SCAN's correction for the mesh.", "search": "The potential found 11 forms and tried 71 paths between them. r²SCAN then made 22 relaxations, screened the saddles that could matter by single points, and made 27 climbing-image elastic bands, from bent starts. No saddle's vibrations were calculated. The search lets the guest push out a host atom that stays near, but adds no other defect to the ideal crystal. This is diffusion through the perfect lattice, while in a real film grain boundaries are often much faster.", "definitions": "The migration barrier is the highest saddle of the lowest path found on which the guest can travel without end, over the defect's lowest form. The highest saddle over the guest's own element is the solution energy plus the barrier. The guest comes from body-centred cubic Fe, whose atoms' moments, in μB, are 2.6 in r²SCAN, 2.1 in PBEsol, 2.2 in RPBE and 2.1 in optB86b-vdW. A relaxation volume is by how much the defect would swell a free crystal, and directions are on the conventional cell's three axes.", "known_errors": "Interstitials' barriers in compounds haven't been checked against measurements. In tests, a final mesh 1.6 times as dense moved 9 barriers by 0.01 eV on average (0.4% of their size, and 0.03 eV at most), and 21 vacancies' formation energies by 0.03 eV on average (1.4% of their size, and 0.13 eV at most). Cells of twice the size moved 14 barriers by 0.09 eV on average (3.0% of their size, and 0.39 eV at most), and 12 vacancies' formation energies by 0.07 eV on average (2.3% of their size, and 0.29 eV at most). VASP in our DFT code's place moved 7 barriers by 0.01 eV on average (0.3% of their size, and 0.02 eV at most), and 4 vacancies' formation energies by 0.01 eV on average (0.3% of their size, and 0.02 eV at most). The search can miss a lower path or form. Of 53 routes that a test searched again, twice as hard and with other potentials, 4 ended with a saddle or a resting form over 0.1 eV lower, and 2 with one that much higher, by up to 23% of the barrier. ", "host": {"name": "Ni₃Si", "structure": "Cu₃Au type", "space_group": "Pm-3m (221)", "r²SCAN lattice constants, Å": [3.464, 3.464, 3.464], "r²SCAN bulk modulus, GPa": 240, "supercell": "108 sites, at least 10.39 Å from their images", "formation energy, eV per atom": {"r²SCAN": -0.43, "PBEsol": -0.53, "RPBE": -0.43, "optB86b-vdW": -0.45}, "r²SCAN mean Bader charges, e": {"Ni": -0.16, "Si": 0.47}, "r²SCAN chemical potentials, in eV from the pure elements'": {"Ni-rich": {"Ni": 0.0, "Si": -1.74}, "Si-rich": {"Ni": -0.58, "Si": 0.0}}}, "values": {"migration barrier, eV": {"r²SCAN": 0.62, "PBEsol": 0.31, "RPBE": 0.36, "optB86b-vdW": 0.28}, "solution energy, eV": {"r²SCAN": 4.13, "PBEsol": 4.23, "RPBE": 3.62, "optB86b-vdW": 3.86}, "highest saddle over the guest's own element, eV": {"r²SCAN": 4.75, "PBEsol": 4.54, "RPBE": 3.98, "optB86b-vdW": 4.14}, "directions": "That barrier is for travel within the (0 0 1) plane or any equivalent.", "migration barrier in all three dimensions, eV": {"r²SCAN": 1.24, "PBEsol": 1.32, "RPBE": 1.15, "optB86b-vdW": 1.22}, "with the guest never resting on a host atom's site": {"lowest such form over the lowest of all, eV": {"r²SCAN": 0.41, "PBEsol": 0.13, "RPBE": 0.21, "optB86b-vdW": 0.13}, "migration barrier from that form, eV": {"r²SCAN": 0.91, "PBEsol": 1.09, "RPBE": 0.88, "optB86b-vdW": 0.99}}, "agreement": "r²SCAN, PBEsol, RPBE and optB86b-vdW put the migration barrier from 0.28 to 0.62 eV, a spread of 55% of r²SCAN's value."}, "rates": {"about": "Each is log₁₀ of a rate in s⁻¹, as ν exp(−E/kT) with that functional's energy. ν is 4.3 THz, the frequency in a sine-shaped well of the limiting hop's r²SCAN height, length and mass. That leaves out the entropy and the number of equivalent hops, which can add two or more decades, and an error of 0.1 eV is 0.75 decades at 400 °C. Where the barrier is under a few kT, this law doesn't hold.", "one interstitial's passages over the highest saddle": {"100 °C": {"r²SCAN": 4.3, "PBEsol": 8.4, "RPBE": 7.8, "optB86b-vdW": 8.9}, "400 °C": {"r²SCAN": 8.0, "PBEsol": 10.3, "RPBE": 10.0, "optB86b-vdW": 10.5}, "800 °C": {"r²SCAN": 9.7, "PBEsol": 11.2, "RPBE": 11.0, "optB86b-vdW": 11.3}}}, "the lowest form, in r²SCAN": {"form": "The guest is on a site of Ni, 0.06 Å from its centre. Empty or shared site: Ni (3.5 Å from the guest). An atom of Ni (3.6 Å from the guest) lies off the sites, 2.03 Å from an atom of Ni. An atom of Ni (3.6 Å from the guest) lies off the sites, 2.03 Å from an atom of Ni.", "guest's nearest atoms' distances, Å": {"Ni": [2.32, 2.32, 2.39, 2.39, 2.42, 2.42, 2.49, 2.49], "Si": [2.56, 2.56, 2.56, 2.56]}, "guest's Bader charge, e": 0.46, "guest's Bader volume, Å³": 9.5, "guest's moment, μB": 2.79, "relaxation volume, Å³": 21.2, "atoms around the guest (x y z from it, Å)": "Ni -1.43 0.00 1.82; Ni -1.43 0.00 -1.82; Ni 1.63 1.74 0.00; Ni 1.63 -1.74 0.00; Ni 1.64 0.00 -1.78; Ni 1.64 0.00 1.78; Ni -1.82 1.70 0.00; Ni -1.82 -1.70 0.00; Si -0.03 1.83 -1.79; Si -0.03 -1.83 -1.79; Si -0.03 1.83 1.79; Si -0.03 -1.83 1.79; Ni 3.34 0.00 0.00; Ni -0.07 3.46 0.00; Ni -0.07 -3.46 0.00"}, "the highest saddle, in r²SCAN": {"on a hop in which": "an atom of Ni moves 1.15 Å and the guest moves 0.95 Å", "guest's nearest atoms' distances, Å": {"Ni": [2.07, 2.19, 2.24, 2.49, 2.49, 2.56, 2.6, 2.6], "Si": [2.25, 2.25]}, "guest's Bader charge, e": 0.05, "guest's Bader volume, Å³": 10.1, "guest's moment, μB": 2.4, "relaxation volume, Å³": 21.4, "atoms around the guest (x y z from it, Å)": "Ni -0.48 2.01 0.00; Ni 1.94 -1.02 0.00; Ni -1.97 -1.06 0.00; Si -0.10 -1.07 1.97; Si -0.10 -1.07 -1.97; Ni 1.63 0.76 1.72; Ni 1.63 0.76 -1.72; Ni -0.05 -2.56 0.00; Ni -1.81 0.77 1.70; Ni -1.81 0.77 -1.70; Ni 1.75 2.54 0.00; Si -0.01 2.58 2.01; Si -0.01 2.58 -2.01"}, "path": {"about": "Energies here are r²SCAN's with the quicker settings, over form A, which is the lowest with the final ones. These hops can be repeated without end, and each round advances the guest by 2.45 Å along [1 -1 0] on average.", "forms": {"A": {"energy, eV": 0.0, "form": "The guest is on a site of Ni, 0.06 Å from its centre. Empty or shared site: Ni (3.5 Å from the guest). An atom of Ni (3.6 Å from the guest) lies off the sites, 2.03 Å from an atom of Ni. An atom of Ni (3.6 Å from the guest) lies off the sites, 2.03 Å from an atom of Ni."}, "B": {"energy, eV": 0.07, "form": "The guest is on a site of Ni, 0.07 Å from its centre. Empty or shared site: Ni (3.4 Å from the guest). An atom of Ni (2.3 Å from the guest) lies off the sites, 2.04 Å from an atom of Ni. An atom of Ni (4.4 Å from the guest) lies off the sites, 2.04 Å from an atom of Ni."}, "C": {"energy, eV": 0.1, "form": "The guest is on a site of Ni, 0.2 Å from its centre. Empty or shared site: Ni (2.6 Å from the guest). An atom of Ni (2.2 Å from the guest) lies off the sites, 2.03 Å from an atom of Ni. An atom of Ni (3.4 Å from the guest) lies off the sites, 2.03 Å from an atom of Ni."}, "D": {"energy, eV": 0.37, "form": "The guest lies off the sites, 1.1 Å from the nearest. Empty or shared site: Ni (1.1 Å from the guest). An atom of Ni lies off the sites, 2.04 Å from the guest."}}, "hops": [{"from": "B", "to": "C", "in which": "an atom of Ni moves 0.92 Å", "top, eV": 0.18}, {"from": "C", "to": "A", "in which": "an atom of Ni moves 0.94 Å", "top, eV": 0.18}, {"from": "A", "to": "C", "in which": "an atom of Ni moves 0.94 Å", "top, eV": 0.18}, {"from": "C", "to": "D", "in which": "an atom of Ni moves 1.15 Å and the guest moves 0.95 Å", "top, eV": 0.58}, {"from": "D", "to": "D", "in which": "the guest moves 0.9 Å", "top, eV": 0.46}, {"from": "D", "to": "C", "in which": "an atom of Ni moves 1.15 Å and the guest moves 0.95 Å", "top, eV": 0.58}, {"from": "C", "to": "B", "in which": "an atom of Ni moves 0.92 Å", "top, eV": 0.18}]}, "run_times": ["r²SCAN relaxation of the perfect supercell, in our DFT code (108 atoms): 38 s on 16 vCPUs (AMD EPYC).", "r²SCAN single points at the full cutoff, on the fine mesh with a search for lower electronic states, and on the coarse mesh, in our DFT code, 8 runs (108 to 109 atoms): 36 to 80 s each on one H100.", "single points in PBEsol, RPBE, optB86b-vdW, in our DFT code, 2 runs (108 to 109 atoms): 28 to 172 s each on one H100.", "relaxations of a reference crystal or molecule in each functional, in our DFT code, 8 runs (1 to 8 atoms): 6 to 20 s each on 8 vCPUs (AMD EPYC).", "a search for forms and paths with the learned potential PET-MAD-S 1.6, which only proposes structures (109 atoms): 2,676 s on 8 vCPUs (AMD EPYC).", "a stretch of the search for the lowest path, which is many r²SCAN relaxations and elastic bands, in our DFT code (109 atoms): 1,226 s on one H100."]}